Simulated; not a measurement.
{"subject": "Segregation of Mg to the Σ9 (221)[1-10] symmetric tilt boundary of Ir (fcc)", "series": ["Guests at the Σ9 (221)[1-10] symmetric tilt boundary of Ir (fcc), in which the guest changes", "Mg at the grain boundaries of Ir (fcc), in which the boundary changes", "Mg at the Σ9 (221)[1-10] symmetric tilt boundary of fcc metals, in which the host changes"], "method": "Plane-wave PAW r²SCAN, at a cutoff of 570 eV, with no spin–orbit coupling, zero-point energy or entropy. The periodic cell has 152 sites and one guest for every 0.89 nm² of the boundary, 9.8 Å from its images. Its size is fixed, and its second boundary, whose atoms are held, is 12.5 Å away. The learned potential PET-MAD proposed forms at the boundary from 21 starts. r²SCAN relaxed 6 of those forms, mostly the likeliest to be lowest. The perfect crystal, in a cell of 108 sites, was searched likewise. The starts had the guest both on sites and in holes, and an atom that it replaces goes to the perfect crystal. A guest beside a vacancy wasn't tried, and a large one may lie lower there. Relaxations ran to 0.015 eV/Å, looser than the program's default, on 4 k-points with a Gaussian smearing of 0.25 eV. Each energy is a single point on 28 k-points, at a smearing of 0.15 eV, with a search for lower electronic states, extrapolated to no smearing. In those the program solves a few k-points and interpolates to the rest, which isn't its default, and the search's trials take a coarser mesh. The other cells' meshes are about as dense. The other methods are such single points on r²SCAN's lowest structures, scaled to their own volume of Ir: PBEsol (330 eV, lengths × 0.9959) and RPBE (330 eV, lengths × 1.011). Neighbours are an element's atoms up to 1.25 times as far as its nearest. A segregation energy is a form's energy less that of the guest's lowest form in the perfect crystal, so a negative one means that the boundary binds it. Whether the guest would dissolve or precipitate isn't tested.", "known_errors": "In our tests on 14 cases in metals, twice the area moved the lowest segregation energy by 0.04 eV on average (6% of the mean size, and at most 0.20 eV), and the change in the work of separation by 0.05 eV on average (5% of the mean size, and at most 0.39 eV). Harder searches on other potentials found a form over 0.05 eV lower, in the bulk or at the boundary, in none of 40 random cases, and on the faces in 1 of 40.", "lab_check": "This sort missed its lab check, of segregation energies in metals. Differences between guests' enthalpies in one metal were off by 0.43 eV, or 139% of their measured size. The median of three of our higher-energy boundaries stood for a polycrystal. Ours is the lowest site's energy at 0 K, while a measurement is made hot, and averages over many sites.", "clean_boundary": {"method": "r²SCAN", "crystal": "fcc", "sigma": 9, "disorientation_deg": 38.94, "energy_J_m2": 1.286, "excess_volume_A": 0.3, "work_of_separation_J_m2": 4.45, "roomiest_hole_radius_A": 2.12, "roomiest_hole_radius_in_the_bulk_A": 1.92, "repeat_in_coincidence_cells": 1, "found_by": "A search of 1,811 trials on interatomic potentials, ranked by the learned PET-MAD, varied the grains' slide, the boundary's number of atoms and its repeat, at the crystal's composition. r²SCAN relaxed the lowest candidates, and this is the lowest of those that ended soundly, or the simplest that ties with it."}, "in_the_perfect_crystal": [{"form": "in place of Ir", "r²SCAN": {"site_without_the_guest": {"neighbours": "12 Ir at a mean 2.72 Å", "Voronoi_volume_A3": 14.2}, "guest_to_neighbours_A": {"Ir": [2.73, 2.73, 2.73, 2.73, 2.73, 2.73, 2.73, 2.73, 2.73, 2.73, 2.73, 2.73]}, "guest_Voronoi_volume_A3": 14.4, "largest_move_of_the_host_A": 0.02, "guest_Bader_charge_e": 1.64}}], "at_the_boundary": [{"form": "in place of Ir, 3.7 Å from the plane", "such_places_per_nm2": 9.02, "r²SCAN": {"site_without_the_guest": {"neighbours": "12 Ir at a mean 2.72 Å", "Voronoi_volume_A3": 14.2}, "guest_to_neighbours_A": {"Ir": [2.69, 2.71, 2.72, 2.73, 2.73, 2.74, 2.74, 2.74, 2.74, 2.79, 2.79, 2.79]}, "guest_Voronoi_volume_A3": 14.6, "largest_move_of_the_host_A": 0.06, "guest_Bader_charge_e": 1.65, "segregation_energy_eV": -0.24}}, {"form": "in place of Ir, 1.2 Å from the plane (the roomiest site)", "such_places_per_nm2": 9.02, "r²SCAN": {"site_without_the_guest": {"neighbours": "10 Ir at a mean 2.68 Å", "Voronoi_volume_A3": 15.4}, "guest_to_neighbours_A": {"Ir": [2.55, 2.6, 2.6, 2.77, 2.77, 2.82, 2.83, 2.84, 2.84, 2.89, 3.13]}, "guest_Voronoi_volume_A3": 16.2, "largest_move_of_the_host_A": 0.13, "guest_Bader_charge_e": 1.64, "segregation_energy_eV": -0.09}}, {"form": "in place of Ir, 1.7 Å from the plane", "such_places_per_nm2": 9.02, "r²SCAN": {"site_without_the_guest": {"neighbours": "11 Ir at a mean 2.72 Å", "Voronoi_volume_A3": 15.1}, "guest_to_neighbours_A": {"Ir": [2.67, 2.67, 2.68, 2.68, 2.75, 2.75, 2.79, 2.85, 2.85, 2.86, 2.86, 3.22]}, "guest_Voronoi_volume_A3": 15.7, "largest_move_of_the_host_A": 0.07, "guest_Bader_charge_e": 1.64, "segregation_energy_eV": -0.04}}, {"form": "in place of Ir, 2.4 Å from the plane", "such_places_per_nm2": 9.02, "r²SCAN": {"site_without_the_guest": {"neighbours": "11 Ir at a mean 2.71 Å", "Voronoi_volume_A3": 15.1}, "guest_to_neighbours_A": {"Ir": [2.67, 2.67, 2.68, 2.68, 2.77, 2.77, 2.79, 2.79, 2.8, 2.8, 2.9]}, "guest_Voronoi_volume_A3": 15.7, "largest_move_of_the_host_A": 0.09, "guest_Bader_charge_e": 1.64, "segregation_energy_eV": -0.02}}, {"form": "in place of Ir, 3.0 Å from the plane (the tightest site)", "such_places_per_nm2": 9.02, "r²SCAN": {"site_without_the_guest": {"neighbours": "12 Ir at a mean 2.71 Å", "Voronoi_volume_A3": 14.0}, "guest_to_neighbours_A": {"Ir": [2.67, 2.68, 2.71, 2.71, 2.71, 2.71, 2.72, 2.72, 2.74, 2.74, 2.74, 2.74]}, "guest_Voronoi_volume_A3": 14.2, "largest_move_of_the_host_A": 0.03, "guest_Bader_charge_e": 1.64, "segregation_energy_eV": 0.08}}, {"form": "in place of Ir, 0.6 Å from the plane", "such_places_per_nm2": 9.02, "r²SCAN": {"site_without_the_guest": {"neighbours": "10 Ir at a mean 2.67 Å", "Voronoi_volume_A3": 14.9}, "guest_to_neighbours_A": {"Ir": [2.6, 2.69, 2.7, 2.7, 2.7, 2.71, 2.73, 2.73, 2.75, 2.75]}, "guest_Voronoi_volume_A3": 15.5, "largest_move_of_the_host_A": 0.1, "guest_Bader_charge_e": 1.62, "segregation_energy_eV": 0.44}}], "lowest_form": {"segregation_energy_eV": {"r²SCAN": -0.24, "PBEsol": -0.2, "RPBE": -0.21}, "agreement": "The methods agree on the sign. In r²SCAN, PBEsol and RPBE the boundary binds the guest. They span 0.04 eV, or 17% of the largest."}, "cohesion": {"method": "The cell is parted at the weakest cut that was found for the clean boundary (others may be as weak) by 13 Å of vacuum, with a dipole correction, and relaxed. The change in the work of separation is the guest's energy on the faces less that in its lowest form at the boundary (Rice and Wang's measure), so a positive one strengthens it and a negative one embrittles it. This is ideal brittle parting, with no plasticity, and it matters only as far as the guest gathers there. r²SCAN relaxed 5 of the potential's forms on the faces.", "lab_check": "This sort passed its lab check, of the sign of a guest's effect on cohesion in metals. Most of those measurements are loose, and the size of the change is unchecked.", "with_the_guest_in_its_lowest_form_on_or_just_under_either_face": {"form": "in place of Ir, 0.3 Å beyond the outermost plane of a face", "r²SCAN": {"site_without_the_guest": {"neighbours": "7 Ir at a mean 2.65 Å"}, "guest_off_that_site_A": 0.33, "guest_to_neighbours_A": {"Ir": [2.81, 2.81, 2.82, 2.82, 2.82, 2.82, 2.87]}, "largest_move_of_the_host_A": 0.08, "guest_Bader_charge_e": 1.57, "change_in_work_function_eV": -0.32, "segregation_energy_eV": -1.25}, "change_in_work_of_separation_eV_per_guest": {"r²SCAN": -1.02, "PBEsol": -1.26, "RPBE": -0.9}, "at_this_coverage": {"r²SCAN": {"J_m2": -0.18, "percent_of_the_clean_work": -4.1}}, "agreement": "The methods agree on the sign. In r²SCAN, PBEsol and RPBE it lowers the work of separation of the boundary. They span 0.36 eV, or 29% of the largest."}, "with_the_guest_left_where_that_cut_finds_it": "That cut misses the guest, which stays 3.1 Å under a face."}, "structure": {"about": "The lowest form at the boundary, relaxed in r²SCAN, in Å, from the guest outwards. The boundary is normal to z.", "cell": [[5.438, 8.156, 0.0], [-5.438, 8.156, 0.0], [0.0, 0.0, 24.958]], "atoms": "Mg 0.00 0.00 0.00; Ir 0.00 1.00 2.49; Ir -1.36 -2.24 -0.71; Ir 1.36 -2.24 -0.71; Ir 1.37 2.30 0.55; Ir -1.37 2.30 0.55; Ir 2.74 0.02 -0.07; Ir -2.74 0.02 -0.07; Ir 1.37 -1.41 1.92; Ir -1.37 -1.41 1.92; Ir 0.00 -0.87 -2.65; Ir -1.37 1.38 -2.00; Ir 1.37 1.38 -2.00; Ir 2.71 0.96 2.42; Ir -2.70 0.96 2.43; Ir 0.00 -3.58 1.19; Ir -2.70 -0.87 -2.62; Ir 2.70 -0.87 -2.63; Ir 0.00 3.64 -1.37; Ir 0.00 -0.92 4.14; Ir -1.36 3.16 3.06; Ir 1.36 3.16 3.06; Ir -2.71 -3.59 1.20; Ir 2.71 -3.59 1.20; Ir 4.08 -1.38 1.89; Ir -4.08 -1.38 1.90; Ir 0.00 -4.50 -1.37; Ir 0.00 4.56 1.19; Ir -1.36 -3.12 -3.27; Ir 1.36 -3.12 -3.27; Ir -4.07 1.37 -2.00; Ir -2.71 3.64 -1.38; Ir 4.08 1.37 -2.00; Ir 2.71 3.64 -1.38; Ir 0.00 2.75 -3.90; Ir 1.36 0.49 -4.57; Ir -1.36 0.49 -4.57; Ir -2.72 -0.91 4.16; Ir 2.72 -0.91 4.16; Ir 0.00 -1.77 -5.21; Ir -2.73 2.76 -3.91; Ir 2.73 2.76 -3.91; Ir 1.36 -3.10 4.76; Ir -1.36 -3.10 4.76; Ir 0.00 2.73 5.33; Ir 1.36 -5.01 3.06; Ir -1.36 -5.01 3.06; Ir -1.36 -5.86 0.54; Ir 1.36 -5.86 0.55; Ir -1.36 5.92 -0.70; Ir 1.37 5.92 -0.70; Ir -2.72 -1.77 -5.19; Ir 2.72 -1.77 -5.20; Ir 4.08 0.48 -4.57; Ir -4.08 0.48 -4.57; Ir 1.36 5.04 -3.27; Ir -1.36 5.04 -3.27; Ir 1.36 0.50 6.01; Ir -1.36 0.50 6.01; Ir 2.72 2.73 5.33; Ir -2.72 2.73 5.33; Ir 0.00 -5.40 -3.90; Ir 0.00 1.85 -6.47; Ir 0.00 -1.77 6.65; Ir -1.36 5.06 4.77; Ir 1.36 5.07 4.77; Ir -1.37 -4.05 -5.81; Ir 1.37 -4.05 -5.81; Ir 1.36 4.11 -5.82; Ir -1.36 4.11 -5.82; Ir 2.72 1.85 -6.48; Ir -2.72 1.85 -6.48; Ir 4.08 0.50 6.01; Ir -4.08 0.50 6.01; Ir 1.36 -0.37 -7.15; Ir -1.36 -0.37 -7.15; Ir 2.72 -1.77 6.66; Ir -2.72 -1.77 6.66; Ir 0.00 -7.19 2.43; Ir 0.00 -5.43 5.33; Ir 0.00 7.28 -2.63; Ir 0.00 1.86 7.91; Ir 0.00 -8.14 -0.07; Ir 0.00 -2.71 -7.71; Ir 0.00 6.39 -5.20; Ir 4.08 -0.37 -7.15; Ir -4.08 -0.37 -7.15; Ir 0.00 7.25 4.15; Ir 1.36 -4.04 7.28; Ir -1.36 -4.04 7.28; Ir 1.36 4.12 7.28; Ir -1.36 4.12 7.28; Ir 2.72 1.86 7.91; Ir -2.72 1.86 7.91; Ir -2.72 -2.71 -7.71; Ir 2.72 -2.71 -7.71; Ir 1.36 -0.41 8.58; Ir -1.36 -0.41 8.58; Ir 0.00 -6.31 -6.47; Ir 1.36 3.27 -8.33; Ir -1.36 3.27 -8.33; Ir 0.00 6.39 6.66; Ir 0.00 5.45 -7.71; Ir 0.00 -0.81 -9.42; Ir 4.08 -0.41 8.58; Ir -4.08 -0.41 8.58; Ir 0.00 -2.69 9.21; Ir 1.36 -4.89 -8.33; Ir -1.36 -4.89 -8.33; Ir -2.72 -0.81 -9.42; Ir 2.72 -0.81 -9.42; Ir 2.72 -2.70 9.21; Ir -2.72 -2.70 9.21; Ir 0.00 -6.30 7.91; Ir 1.36 1.37 -10.04; Ir -1.36 1.37 -10.04; Ir -1.36 3.22 9.85; Ir 1.36 3.22 9.85; Ir 0.00 0.97 10.48; Ir 0.00 5.46 9.21; Ir 2.72 0.97 10.48; Ir -2.72 0.97 10.48; Ir 4.08 1.37 -10.04; Ir -4.08 1.37 -10.04; Ir -1.36 -4.94 9.84; Ir 1.36 -4.94 9.84; Ir 0.00 3.71 -10.60; Ir 1.36 -1.32 11.11; Ir -1.36 -1.32 11.11; Ir 0.00 -4.45 -10.60; Ir 2.72 3.71 -10.60; Ir -2.72 3.71 -10.60; Ir -1.36 -2.22 -11.28; Ir 1.36 -2.22 -11.28; Ir 4.08 -1.32 11.11; Ir -4.08 -1.32 11.11; Ir 0.00 0.04 -11.93; Ir 0.00 7.35 -9.42; Ir -2.72 0.04 -11.93; Ir 2.72 0.04 -11.93; Ir 0.00 -3.58 11.78; Ir 2.72 -3.58 11.78; Ir -2.72 -3.58 11.78; Ir 0.00 4.57 11.78; Ir -1.36 2.32 12.41; Ir 1.36 2.31 12.41; Ir 0.00 -7.19 10.48; Ir -1.36 5.93 -11.28; Ir 1.36 5.93 -11.28; Ir 1.36 -5.84 12.41; Ir -1.36 -5.84 12.41; Ir 0.00 -8.12 -11.93"}, "run_times": ["relaxations with the learned potential PET-MAD, which propose the guest's sites, 3 runs (108 to 152 atoms): 93 to 285 s each on 16 vCPUs (AMD EPYC, Intel Xeon).", "r²SCAN relaxation, 3 runs (108 to 109 atoms): 135 to 488 s each on 8 vCPUs (AMD EPYC).", "r²SCAN single point, with a search for lower electronic states, in the DFT code, 3 runs (108 to 152 atoms): 302 to 891 s each on 16 vCPUs (AMD EPYC).", "PBEsol stresses of the perfect crystal, for its lattice, in the DFT code (1 atoms): 5 s on 16 vCPUs (AMD EPYC).", "PBEsol single point, with a search for lower electronic states, in the DFT code, 2 runs (108 atoms): 139 to 236 s each on 8 vCPUs (AMD EPYC).", "RPBE stresses of the perfect crystal, for its lattice, in the DFT code (1 atoms): 5 s on 16 vCPUs (AMD EPYC).", "RPBE single point, with a search for lower electronic states, in the DFT code, 2 runs (108 atoms): 145 to 300 s each on 8 vCPUs (AMD EPYC).", "r²SCAN relaxation, 2 runs (152 atoms): 17 to 19 s each on one H200.", "r²SCAN relaxation, 11 runs (152 atoms): 143 to 915 s each on 16 vCPUs (AMD EPYC, AMD EPYC 9755, Intel Xeon, Intel Xeon 6975P-C).", "r²SCAN single point, with a search for lower electronic states, in the DFT code, 8 runs (152 atoms): 50 to 89 s each on one H100.", "PBEsol single point, with a search for lower electronic states, in the DFT code, 3 runs (152 atoms): 23 to 35 s each on one H100.", "PBEsol single point, with a search for lower electronic states, in the DFT code, 2 runs (152 atoms): 29 to 31 s each on one H200.", "RPBE single point, with a search for lower electronic states, in the DFT code, 3 runs (152 atoms): 24 to 35 s each on one H100.", "RPBE single point, with a search for lower electronic states, in the DFT code, 2 runs (152 atoms): 24 to 31 s each on one H200.", "r²SCAN relaxation, 2 runs (152 to 153 atoms): 24 to 28 s each on one H100.", "r²SCAN single point, with a search for lower electronic states, in the DFT code (152 atoms): 83 s on one H200."]}